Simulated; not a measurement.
{"formula": "Sn5S2I6", "space_group": "C2/m", "property": "Bader charges", "method": {"name": "r²SCAN+rVV10, with Bader's analysis of the density", "program": "our DFT code", "known_error": "In our tests on over 100 crystals, our DFT code's and VASP's mean charges of an element differed by 0.01 e in the median, and by about 0.3 e at most, in perchlorates, where our DFT code's match a calculation with all the electrons."}, "notes": ["Sites are numbered by element in the order of the structure's list, and are given only where an element's atoms differ by 0.05 e or more.", "A Bader charge is not an oxidation state: in a salt it's usually smaller, and in an alloy it also counts how the atoms share the space.", "Our own script averages the atoms' charges, and gives any maximum of the density on a bond between two like atoms of a non-metal or metalloid to those atoms.", "The values leave out spin–orbit coupling.", "The remaining notes are on the crystal's structure and ground state.", "The gap in r²SCAN+rVV10 is typically 20 to 30% too narrow, by our tests.", "With spin–orbit coupling a gap in r²SCAN+rVV10 is usually too narrow, so it needn't be nearer the real one than the gap without."], "structure": {"cell": {"a": 14.187, "b": 4.384, "c": 14.384, "beta": 97.79}, "sites": [["Sn", "2a", 0, 0, 0], ["Sn", "4i", 0.1286, 0, 0.4712], ["Sn", "4i", 0.2232, 0, 0.759], ["S", "4i", 0.2836, 0, 0.5925], ["I", "4i", 0.1149, 0, 0.2069], ["I", "4i", 0.3639, 0, 0.0626], ["I", "4i", 0.4201, 0, 0.3537]], "relaxed_in": "r²SCAN+rVV10", "starting_structure": "a guess, made by putting other elements into another crystal's structure, and relaxing or resizing it with learned potentials"}, "values": {"mean_charges_e": {"Sn": 1.03, "S": -1.01, "I": -0.52}, "charges_of_unlike_sites_e": {"Sn1": 0.98, "Sn2": 1.05, "Sn3": 1.03}, "mean_basin_volumes_Å3": {"Sn": 25.1, "S": 25.9, "I": 44.3}}, "ground_state": {"method": "r²SCAN+rVV10", "program": "our DFT code", "energy_above_hull_meV_per_atom": 4, "magnetic_order": "none"}, "run_times": {"this_property": ["Our DFT code, r²SCAN+rVV10 single point with Bader charges (13 atoms, 96 k-points): 19 s on 16 vCPUs (Intel Xeon)."]}}